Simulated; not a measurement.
{"series": "The 180° wall on (110), with the tetragonal pattern reversed and the polar layers in register, moving so that the threefold oxygens pass through the cations' plane, into the next tetrahedron along c, in HfO₂, on its own relaxed lattice, with a defect at (0.25, 0.75, 0.25) of the non-polar parent's cell, in a supercell of 216 sites", "what_changes": "the defect", "about": "These values are gathered from the members' own records, and the series may have further members that aren't given here. A pair of members is compared in the methods that have both. The methods disagree on it if two put it in opposite orders, each by more than any stated margin, and it's otherwise too close to tell if one is within that margin. Signs are counted likewise. A percentage is null where the mean size is within the margin. Agreement between methods doesn't show that they're right.", "quantities": [{"quantity": "the defect's binding energy to the wall, in eV", "methods_and_checks": ["Plane-wave PAW DFT at 0 K in the DFT code. The structures are r²SCAN+rVV10's, and the other methods are single points on those, scaled to their own lattices. No measured binding energy was found. In cells of 1.5 to 2.25 times the area, those of 54 cases in wurtzites changed on average by 7% of their mean size (one more took another form), three in PbTiO₃ by 27% and nine in HfO₂ by 23%."], "members": [{"member": "N in place of O, with a charge of −1", "note": "The clean barrier in this cell is 20% above that of the same wall in its narrowest cell, for equal areas.", "r²SCAN+rVV10": -0.002, "r²SCAN": -0.003, "PBEsol": -0.002, "LDA": -0.002, "HSE06": -0.004}, {"member": "a proton bound to O, with a charge of +1", "note": "The clean barrier in this cell is 20% above that of the same wall in its narrowest cell, for equal areas.", "r²SCAN+rVV10": 0.154, "r²SCAN": 0.155, "PBEsol": 0.153, "LDA": 0.165, "HSE06": 0.163}, {"member": "a vacancy of O, neutral", "note": "The clean barrier in this cell is 20% above that of the same wall in its narrowest cell, for equal areas.", "r²SCAN+rVV10": 0.308, "r²SCAN": 0.318, "PBEsol": 0.297, "LDA": 0.306, "HSE06": 0.321}, {"member": "a vacancy of O, with a charge of +2", "note": "The clean barrier in this cell is 20% above that of the same wall in its narrowest cell, for equal areas.", "r²SCAN+rVV10": 0.933, "r²SCAN": 0.963, "PBEsol": 0.865, "LDA": 0.855, "HSE06": 1.014}], "agreement": {"margin": 0.02, "all methods": {"on_each_member's_sign": {"agree": 3, "disagree": 0, "too_close_to_tell": 1}, "on_each_pair's_order": {"agree": 6, "disagree": 0}}, "r²SCAN against r²SCAN+rVV10": {"on_each_member's_sign": {"agree": 3, "disagree": 0, "too_close_to_tell": 1}, "on_each_pair's_order": {"agree": 6, "disagree": 0}, "mean_difference": 0.01, "mean_absolute_difference_as_percent_of_the_mean_size": 3.0, "mean_absolute_difference_in_changes_between_members_as_percent_of_their_mean_size": 3.4}, "PBEsol against r²SCAN+rVV10": {"on_each_member's_sign": {"agree": 3, "disagree": 0, "too_close_to_tell": 1}, "on_each_pair's_order": {"agree": 6, "disagree": 0}, "mean_difference": -0.02, "mean_absolute_difference_as_percent_of_the_mean_size": 5.7, "mean_absolute_difference_in_changes_between_members_as_percent_of_their_mean_size": 7.2}, "LDA against r²SCAN+rVV10": {"on_each_member's_sign": {"agree": 3, "disagree": 0, "too_close_to_tell": 1}, "on_each_pair's_order": {"agree": 6, "disagree": 0}, "mean_difference": -0.0173, "mean_absolute_difference_as_percent_of_the_mean_size": 6.5, "mean_absolute_difference_in_changes_between_members_as_percent_of_their_mean_size": 9.1}, "HSE06 against r²SCAN+rVV10": {"on_each_member's_sign": {"agree": 3, "disagree": 0, "too_close_to_tell": 1}, "on_each_pair's_order": {"agree": 6, "disagree": 0}, "mean_difference": 0.0252, "mean_absolute_difference_as_percent_of_the_mean_size": 7.5, "mean_absolute_difference_in_changes_between_members_as_percent_of_their_mean_size": 8.6}}}, {"quantity": "the barrier of the step through the defect, as the mean of its two directions, less the clean wall's, in eV", "methods_and_checks": ["Plane-wave PAW DFT at 0 K in the DFT code. The structures are r²SCAN+rVV10's, and the other methods are single points on those, scaled to their own lattices. These barriers are for a periodic cell, and none has been checked against a measurement. In AlN eight defects' effects on one changed by 100% of their mean size, on average, in a cell of twice the area."], "members": [{"member": "N in place of O, with a charge of −1", "note": "The clean barrier in this cell is 20% above that of the same wall in its narrowest cell, for equal areas. Switching carries the defect along, and a wall that leaves it behind wasn't calculated.", "r²SCAN+rVV10": 0.013, "r²SCAN": 0.014, "PBEsol": 0.004, "LDA": 0.002, "HSE06": 0.009}, {"member": "a proton bound to O, with a charge of +1", "note": "The clean barrier in this cell is 20% above that of the same wall in its narrowest cell, for equal areas. Band 1 has more humps than its images resolve, so a lower form or path may have been missed. Switching carries the defect along, and a wall that leaves it behind wasn't calculated.", "r²SCAN+rVV10": 0.004, "r²SCAN": -0.003, "PBEsol": 0.0, "LDA": 0.008, "HSE06": -0.004}, {"member": "a vacancy of O, neutral", "note": "The clean barrier in this cell is 20% above that of the same wall in its narrowest cell, for equal areas. Switching carries the defect along, and a wall that leaves it behind wasn't calculated.", "r²SCAN+rVV10": 0.111, "r²SCAN": 0.112, "PBEsol": 0.098, "LDA": 0.1, "HSE06": 0.111}, {"member": "a vacancy of O, with a charge of +2", "note": "The clean barrier in this cell is 20% above that of the same wall in its narrowest cell, for equal areas. Switching carries the defect along, and a wall that leaves it behind wasn't calculated.", "r²SCAN+rVV10": 0.499, "r²SCAN": 0.492, "PBEsol": 0.45, "LDA": 0.461, "HSE06": 0.512}], "agreement": {"margin": 0.02, "all methods": {"on_each_member's_sign": {"agree": 2, "disagree": 0, "too_close_to_tell": 2}, "on_each_pair's_order": {"agree": 5, "disagree": 0, "too_close_to_tell": 1}}, "r²SCAN against r²SCAN+rVV10": {"on_each_member's_sign": {"agree": 2, "disagree": 0, "too_close_to_tell": 2}, "on_each_pair's_order": {"agree": 5, "disagree": 0, "too_close_to_tell": 1}, "mean_difference": -0.003, "mean_absolute_difference_as_percent_of_the_mean_size": 2.6, "mean_absolute_difference_in_changes_between_members_as_percent_of_their_mean_size": 2.0}, "PBEsol against r²SCAN+rVV10": {"on_each_member's_sign": {"agree": 2, "disagree": 0, "too_close_to_tell": 2}, "on_each_pair's_order": {"agree": 5, "disagree": 0, "too_close_to_tell": 1}, "mean_difference": -0.0187, "mean_absolute_difference_as_percent_of_the_mean_size": 12.0, "mean_absolute_difference_in_changes_between_members_as_percent_of_their_mean_size": 8.8}, "LDA against r²SCAN+rVV10": {"on_each_member's_sign": {"agree": 2, "disagree": 0, "too_close_to_tell": 2}, "on_each_pair's_order": {"agree": 5, "disagree": 0, "too_close_to_tell": 1}, "mean_difference": -0.014, "mean_absolute_difference_as_percent_of_the_mean_size": 10.2, "mean_absolute_difference_in_changes_between_members_as_percent_of_their_mean_size": 8.0}, "HSE06 against r²SCAN+rVV10": {"on_each_member's_sign": {"agree": 2, "disagree": 0, "too_close_to_tell": 2}, "on_each_pair's_order": {"agree": 5, "disagree": 0, "too_close_to_tell": 1}, "mean_difference": 0.00025, "mean_absolute_difference_as_percent_of_the_mean_size": 4.0, "mean_absolute_difference_in_changes_between_members_as_percent_of_their_mean_size": 4.2}}}, {"quantity": "the highest climb to pass the defect, in the harder direction, less the clean wall's barrier, in eV", "methods_and_checks": ["Plane-wave PAW DFT at 0 K in the DFT code. The structures are r²SCAN+rVV10's, and the other methods are single points on those, scaled to their own lattices. These barriers are for a periodic cell, and none has been checked against a measurement. In AlN eight defects' effects on one changed by 100% of their mean size, on average, in a cell of twice the area."], "members": [{"member": "N in place of O, with a charge of −1", "note": "The clean barrier in this cell is 20% above that of the same wall in its narrowest cell, for equal areas. Switching carries the defect along, and a wall that leaves it behind wasn't calculated.", "r²SCAN+rVV10": 0.077, "r²SCAN": 0.09, "PBEsol": 0.062, "LDA": 0.061, "HSE06": 0.083}, {"member": "a proton bound to O, with a charge of +1", "note": "The clean barrier in this cell is 20% above that of the same wall in its narrowest cell, for equal areas. Band 1 has more humps than its images resolve, so a lower form or path may have been missed. Switching carries the defect along, and a wall that leaves it behind wasn't calculated.", "r²SCAN+rVV10": 0.155, "r²SCAN": 0.156, "PBEsol": 0.153, "LDA": 0.166, "HSE06": 0.164}, {"member": "a vacancy of O, neutral", "note": "The clean barrier in this cell is 20% above that of the same wall in its narrowest cell, for equal areas. Switching carries the defect along, and a wall that leaves it behind wasn't calculated.", "r²SCAN+rVV10": 0.317, "r²SCAN": 0.33, "PBEsol": 0.299, "LDA": 0.307, "HSE06": 0.337}, {"member": "a vacancy of O, with a charge of +2", "note": "The clean barrier in this cell is 20% above that of the same wall in its narrowest cell, for equal areas. Switching carries the defect along, and a wall that leaves it behind wasn't calculated.", "r²SCAN+rVV10": 0.996, "r²SCAN": 1.004, "PBEsol": 0.908, "LDA": 0.914, "HSE06": 1.058}], "agreement": {"margin": 0.02, "all methods": {"on_each_member's_sign": {"agree": 4, "disagree": 0}, "on_each_pair's_order": {"agree": 6, "disagree": 0}}, "r²SCAN against r²SCAN+rVV10": {"on_each_member's_sign": {"agree": 4, "disagree": 0}, "on_each_pair's_order": {"agree": 6, "disagree": 0}, "mean_difference": 0.00875, "mean_absolute_difference_as_percent_of_the_mean_size": 2.3, "mean_absolute_difference_in_changes_between_members_as_percent_of_their_mean_size": 1.4}, "PBEsol against r²SCAN+rVV10": {"on_each_member's_sign": {"agree": 4, "disagree": 0}, "on_each_pair's_order": {"agree": 6, "disagree": 0}, "mean_difference": -0.0307, "mean_absolute_difference_as_percent_of_the_mean_size": 8.0, "mean_absolute_difference_in_changes_between_members_as_percent_of_their_mean_size": 8.9}, "LDA against r²SCAN+rVV10": {"on_each_member's_sign": {"agree": 4, "disagree": 0}, "on_each_pair's_order": {"agree": 6, "disagree": 0}, "mean_difference": -0.0242, "mean_absolute_difference_as_percent_of_the_mean_size": 7.7, "mean_absolute_difference_in_changes_between_members_as_percent_of_their_mean_size": 9.8}, "HSE06 against r²SCAN+rVV10": {"on_each_member's_sign": {"agree": 4, "disagree": 0}, "on_each_pair's_order": {"agree": 6, "disagree": 0}, "mean_difference": 0.0243, "mean_absolute_difference_as_percent_of_the_mean_size": 6.3, "mean_absolute_difference_in_changes_between_members_as_percent_of_their_mean_size": 6.1}}}]}